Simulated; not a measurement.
{"formula": "La3Ir4Sn4", "space_group": "I-43m", "property": "orbital make-up of the electronic states", "method": {"name": "r²SCAN, with Löwdin's projections of the states", "program": "our DFT code", "known_error": "In our tests on 61 crystals, our DFT code and VASP agreed within 0.05 eV on a centre and 1 point on a share nine times in ten, but another choice of orbitals often changes a share by 10 to 60% of itself, and typically moves a centre by 0.1 eV, or by 0.3 for an early metal's d and 0.7 for a metal's p."}, "notes": ["Our DFT code projects the states on free atoms' orbitals, made orthogonal by Löwdin's method, and our own script averages over energy, so counts and shares are approximate.", "A shell's centre is the mean energy of the middle 80% of its filled states, over all its element's atoms, and its marks are the means around their 10% and 90% points. Its count includes its share of the bonds, so a formally empty shell has one too.", "Energies are from the Fermi level, and states are counted down to −12 eV, or −17 for La 5d, Sn 5s and Sn 5p. A shell may have gaps between its marks, so its centre is a mean and needn't be a level. Weight in a distant band can pull a mark far out, and the centre too.", "Densities of states are of both spins, and are converged to about 5%, except beside narrow peaks and in dips. Those at the Fermi level are averaged over about 0.1 eV, so beside a steep edge they take in its tail.", "The rest of the states lies in shells that aren't named, such as most elements' outer s, or in no orbital, as between the atoms. Most metals' empty p shells aren't projected on, so their neighbours' counts and shares take in part of that weight.", "The d shell of La is wide enough to take in part of the neighbours' states, so its weight in the filled states and at the Fermi level can be too high.", "The f shell of La is empty in the free atom, so its count is mixed in from other states, and its weight in the filled states and at the Fermi level depends much on the projection.", "These states are calculated without spin–orbit coupling, which would split Ir 5d and Sn 5p."], "caution": "The crystal's structure or ground state is in some doubt; see the notes after the results.", "structure": {"cell": {"a": 8.071}, "sites": [["La", "6b", 0, 0.5, 0.5], ["Ir", "8c", 0.1235, 0.1235, 0.1235], ["Sn", "8c", 0.305, 0.305, 0.305]], "relaxed_in": "r²SCAN", "starting_structure": "a guess, made by putting other elements into a structure that a learned potential had relaxed, and scaling its cell"}, "values": {"filled_shells": {"La 5d": {"electrons_per_atom": 2.2, "centre_eV": -2.72, "lower_mark_eV": -7.1, "upper_mark_eV": -0.6}, "La 4f": {"electrons_per_atom": 0.2, "centre_eV": -2.12, "lower_mark_eV": -4.8, "upper_mark_eV": -0.6}, "Ir 5d": {"electrons_per_atom": 8.1, "centre_eV": -3.4, "lower_mark_eV": -5.6, "upper_mark_eV": -1.6}, "Sn 5s": {"electrons_per_atom": 1.4, "centre_eV": -8.53, "lower_mark_eV": -9.8, "upper_mark_eV": -4.1}, "Sn 5p": {"electrons_per_atom": 2.7, "centre_eV": -3.67, "lower_mark_eV": -5.9, "upper_mark_eV": -1.3}}, "states_at_the_fermi_level_per_eV_per_atom": 0.16, "mean_states_per_eV_per_atom_in_ranges_from_the_fermi_level": {"−1.5 to 0 eV": 0.42, "−0.3 to 0 eV": 0.2, "0 to 0.3 eV": 0.79, "0 to 1.5 eV": 1.38}, "shares_at_the_fermi_level_percent": {"Ir 5d": 40, "La 5d": 37, "Sn 5p": 12, "La 4f": 4, "Sn 5s": 1, "the rest": 6}, "states_at_the_fermi_level_per_eV_per_atom_of_its_element": {"La 5d": 0.22, "La 4f": 0.023, "Ir 5d": 0.18, "Sn 5s": 0.005, "Sn 5p": 0.055}}, "ground_state": {"method": "r²SCAN", "program": "our DFT code", "energy_above_hull_meV_per_atom": 137, "magnetic_order": "ferromagnetic", "kind_of_order_is_decided_in_this_method": false}, "notes_on_the_results": {"notes": ["Within 1.5 eV of the Fermi level the density of states, per eV and atom and averaged over about 0.1 eV, is highest (3.89) at the upper end of that range. Within 1.5 eV of the Fermi level it is lowest (0.14) at −0.05 eV.", "The remaining notes are on the crystal's structure and ground state.", "DFT often gives a metal weak moments that the real one lacks, so this one's may not be real.", "Spin–orbit coupling takes the ground state's density of states at the Fermi level from 0.16 to 0.22 per eV per atom."]}, "run_times": {"this_property": ["Our DFT code, r²SCAN single point with density of states (11 atoms, 6×6×6 k-mesh, 12×12×12 k-mesh for the density of states, spin-polarised): 59 s on 16 vCPUs (AMD EPYC)."]}}